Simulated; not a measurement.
{"formula": "TiTe2", "space_group": "P-3m1", "property": "Bader charges", "method": {"name": "r²SCAN+rVV10, with Bader's analysis of the density", "program": "our DFT code", "known_error": "In our tests on over 100 crystals, our DFT code's and VASP's mean charges of an element differed by 0.01 e in the median, and by about 0.3 e at most, in perchlorates, where our DFT code's match a calculation with all the electrons."}, "notes": ["A Bader charge is not an oxidation state: in a salt it's usually smaller, and in an alloy it also counts how the atoms share the space.", "Our own script averages the atoms' charges, and gives any maximum of the density on a bond between two like atoms of a non-metal or metalloid to those atoms.", "Electrons between the atoms, as in an electride, count as an atom's unless the density has a maximum there.", "The values leave out spin–orbit coupling."], "caution": "The crystal's structure or ground state is in some doubt; see the notes after the results.", "structure": {"cell": {"a": 3.78, "c": 6.622}, "sites": [["Ti", "1a", 0, 0, 0], ["Te", "2d", "1/3", "2/3", 0.2565]], "relaxed_in": "r²SCAN+rVV10", "starting_structure": "a guess, made by putting other elements into another crystal's structure, and relaxing or resizing it with learned potentials"}, "values": {"mean_charges_e": {"Ti": 1.48, "Te": -0.74}, "mean_basin_volumes_Å3": {"Ti": 10.9, "Te": 35.5}}, "ground_state": {"method": "r²SCAN+rVV10", "program": "our DFT code", "energy_above_hull_meV_per_atom": 0, "magnetic_order": "none"}, "notes_on_the_results": {"notes": ["The remaining notes are on the crystal's structure and ground state.", "The crystal's relaxation began in space group P-3m1 with 9 atoms in the primitive cell, and ended within 0.03 Å of a smaller cell in that group.", "Only estimates put some other structures of this formula higher, so one may still be lower. They rest on stored DFT results in our DFT code's r²SCAN, shifted by a fit to the scale of our DFT code's r²SCAN+rVV10. Only the shift depends on structures that a learned potential relaxed."]}, "run_times": {"this_property": ["Our DFT code, r²SCAN+rVV10 single point with Bader charges (3 atoms, 3,000 k-points): 21 s on 4 vCPUs (AMD EPYC)."]}}